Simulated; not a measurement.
{"formula": "La10Si3Sb3", "space_group": "P-62m", "property": "Bader charges", "method": {"name": "r²SCAN, with Bader's analysis of an all-electron density by linearised augmented plane waves (LAPW), on the structure that was relaxed by PAW", "program": "The DFT code, after a first analysis in the DFT code", "known_error": "LAPW is used since a first analysis by PAW showed a very flat density between the atoms. There a small change of the density can create, remove or multiply the electrons outside the atoms, and the DFT code warns that even a small error or strain can change an atom's charge by over 1 e. We give no figure for LAPW's own error, and these values are for one functional, one volume and one k-mesh, and for its default basis. A larger basis can still change or remove a faint maximum."}, "notes": ["Sites are numbered by element in the order of the structure's list, and are given only where an element's atoms differ by 0.05 e or more.", "A Bader charge is not an oxidation state: in a salt it's usually smaller, and in an alloy it also counts how the atoms share the space.", "Our own script averages the atoms' charges, and gives any maximum of the density on a bond between two like atoms of a non-metal or metalloid to those atoms.", "Electrons between the atoms, as in an electride, count as an atom's unless the density has a maximum there.", "The values leave out spin–orbit coupling.", "The remaining notes are on the crystal's structure and ground state.", "r²SCAN can give a metal moments that are too large, or that the real one lacks, and can choose the wrong order."], "values": {"mean_charges_e": {"La": 1.14, "Si": -1.98, "Sb": -1.81}, "charges_of_unlike_sites_e": {"La1": 1.22, "La2": 1.16, "La3": 1.07}, "mean_basin_volumes_Å3": {"La": 27.7, "Si": 36.7, "Sb": 39.9}, "electrons_outside_the_atoms_per_formula_unit": 0.08}, "structure": {"cell": {"a": 9.381, "c": 6.678}, "sites": [["La", "3f", 0.2634, 0, 0], ["La", "3g", 0.7365, 0, 0.5], ["La", "4h", "1/3", "2/3", 0.2388], ["Si", "3f", 0.6222, 0, 0], ["Sb", "3g", 0.3837, 0, 0.5]], "relaxed_in": "r²SCAN", "starting_structure": "a guess, made by putting other elements into another crystal's structure, and relaxing or resizing it with learned potentials"}, "ground_state": {"method": "r²SCAN", "program": "dft", "energy_above_hull_meV_per_atom": 62, "magnetic_order": "ferromagnetic"}, "notes_on_the_results": {"notes": ["The density has maxima away from the nuclei, whose 0.08 electrons per formula unit belong to no atom.", "Those maxima are faint: on the way to a nearby nucleus the density falls by at most 0.058%. The charges of a formula unit's atoms add up to the electrons outside the atoms, and so depend on them too.", "No other run in this record confirms LAPW's figures.", "The LAPW run was spin-polarised, and its cell of 16 atoms ended with an absolute magnetisation of 7.01 μB, for the first analysis's 7.01."]}, "run_times": {"this_property": ["r²SCAN single point with Bader charges (16 atoms, 216 k-points, spin-polarised): 1.7 min on 16 vCPUs (AMD EPYC).", "r²SCAN all-electron LAPW single point with Bader charges (16 atoms, 216 k-points, spin-polarised): 23 min on 16 vCPUs (Intel Xeon).", "Together these used 6.5 vCPU-hours."]}}